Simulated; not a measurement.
{"material": "P4₂/mnm CrO₂(100) on P-1 HfZrO₄(110) [baddeleyite (110)]", "family": "metals on semiconductors and insulators", "design": {"substrate": "HfZrO4", "film": "CrO2", "fit": 1}, "method": "One abrupt interface between two stoichiometric slabs in vacuum, at 0 K, with the film strained to the substrate. Indices are on the axes of each space group's standard setting. Each crystal was relaxed beforehand in r²SCAN+rVV10 in VASP. The learned potential PET-MAD ranked its faces and endings, and with D3 chose the arrangement, and but for magnetic metals and some other magnets set the film's thinning and inner displacements and each slab's far face, which DFT holds as they are. r²SCAN+rVV10 in our DFT code (PAW, 480 eV, dipole correction) relaxed up to 6 Å on each side of the interface, and the same atoms of each slab alone, for up to three pairs of endings. The values are those of the pair with the highest work of separation less the cost of its two cuts, which is the potential's less what the bare slabs gain in DFT. Band edges are those of the unstrained bulk crystals in HSE06, plus any spin–orbit shift from r²SCAN in VASP, lined up by the atoms' potentials in each slab's middle, and followed to the interface along any field there.", "check_against_measurements": {"summary": "The barriers were compared with published measurements on 249 pairs, whatever face was measured and with a pair's two barriers related by its measured gap, and were 0.45 eV off for electrons and 0.53 for holes (root mean square), with the largest misses on wide gaps. Their differences between two substrates under one metal beat predicting none, though for electrons only narrowly without the gaps of over 5 eV, but those between two metals on one substrate didn't: they were 0.44 eV off against 0.38, though 70% of those measured at 0.2 eV or more had the right sign. The works were compared with those of 62 pairs, mostly from liquid drops on ceramics or glass and then raised by 28% (the median by which the solid metals' calculated surface energies exceed their liquids' measured surface tensions), and were 0.76 J/m² too high on average, most of all on nitrides, SiC and diamond, and their differences were worse than predicting none (1.04 against 0.54 J/m²). The dipole is unchecked. Where two metals' barriers were calculated to differ by 0.65 eV or more, the measured difference was typically a third of that, so a ranking of metals is the calculation's, and may not hold in real contacts. The 25 electron barriers that were calculated at 0.6 eV or less, with 1.5 eV or more for holes, were 0.5 eV too low on average. About a fifth of the library was added after this comparison: most of its magnets, ordered alloys and semimetals, every crystal of over 24 atoms, and those with Pr, Nd or a noble gas. Eleven electron barriers with those metals, seven of them Cr's, were then 0.77 eV off, or 0.43 without Cr on BN, which was 2.2 eV too low. Three more were stopped unfinished.", "properties": {"electron barrier": {"bar": "missed, with an error in a change of substrate of 0.63 eV, against a bar of 0.40 and 1.31 for predicting no change", "least_change_taken_as_resolved": "0.65 eV"}, "hole barrier": {"bar": "missed, with an error in a change of substrate of 0.80 eV, against a bar of 0.40 and 1.71 for predicting no change", "least_change_taken_as_resolved": "0.8 eV"}}, "failed": {"a barrier's change between two metals on one substrate": "an error of 0.44 eV, against a bar of 0.40 and 0.38 for predicting no change", "work of separation": "an error in a change of 1.04 J/m², against a bar of 0.45 and 0.54 for predicting no change"}}, "known_limit": "Against measurements of liquid metals on crystals with a gap, this method's works of separation did worse than predicting no change. They are those of ideal, clean faces, and can be many times the measured ones, above all on diamond, SiC and nitrides.", "warnings": ["r²SCAN often makes a magnetic metal's moments too large, as it may CrO₂'s.", "HfZrO₄ is a small ordered cell, which stands for a crystal whose mixed atoms are usually disordered. Its gap and band edges may differ from a random one's by a few tenths of an eV.", "Nothing tests how far the two crystals would react in time, or whether this interface could be grown. Other faces, endings or oxygen contents can give very different values."], "substrate": {"formula": "HfZrO4", "space_group": "P-1", "lattice_lengths_A": [5.118, 5.194, 5.295], "face": "(110)", "cells_in_the_ending": 1, "outer_planes_before_relaxing": "ZrO₃, Hf at 0.5 Å, O at 0.8 Å, O at 1.5 Å", "on_the_relaxed_bare_face": "each element's outermost atom lies at a depth of 0.0 Å for O, 0.4 Å for Zr and 0.5 Å for Hf", "hse06_gap_eV": 5.37, "r2scan_rvv10_gap_without_spin_orbit_coupling_eV": 4.29, "spin_orbit_coupling_included": true, "bare_ionisation_energy_eV": 6.95, "bare_electron_affinity_eV": 1.58}, "film": {"formula": "CrO2", "space_group": "P4_2/mnm", "lattice_lengths_A": [4.406, 4.406, 2.914], "face": "(100)", "cells_in_the_ending": 1, "outer_planes_before_relaxing": "O, Cr at 0.9 Å, O at 1.7 Å, O at 2.2 Å", "on_the_relaxed_bare_face": "each element's outermost atom lies at a depth of 0.0 Å for O and 1.0 Å for Cr", "note": "The lattice lengths are the unstrained crystal's, and the bare levels the strained film's.", "bare_work_function_eV": 6.6}, "fit": "3 cells of CrO₂(100) on 1 of HfZrO₄(110), with [011] along [001], in 38.3 Å² and 114 atoms; the film is strained by +2.3% and −2.8% in the plane and +0.3% along its normal", "values": {"electron_barrier_eV": 3.92, "hole_barrier_eV": 1.45, "work_of_separation_J_per_m2": 1.03, "shortest_distance_across_A": 1.84, "interface_dipole_eV": 1.1}, "standard_errors": {}, "definitions": {"electron_barrier_eV": "The substrate's conduction edge less the Fermi level.", "hole_barrier_eV": "The Fermi level less the substrate's valence edge.", "work_of_separation_J_per_m2": "The energy to part the interface into two relaxed slabs, with the film still strained.", "shortest_distance_across_A": "The shortest distance between an atom of the substrate and one of the film.", "interface_dipole_eV": "How far joining raises the film's levels against the substrate's, from where a common vacuum level puts them."}, "search": ["the learned potential PET-MAD, with D3's dispersion, relaxed 32 placings, and has a work of separation of 0.82 J/m² for this one", "HfZrO₄ ends, before relaxing and in one cell of its face, in ZrO₃, Hf at 0.5 Å, O at 0.8 Å, O at 1.5 Å", "CrO₂ ends, before relaxing and in one cell of its face, in O, Cr at 0.9 Å, O at 1.7 Å, O at 2.2 Å", "HfZrO₄'s indices are on its ordered cell's axes, and its (110) is the (110) face of its parent baddeleyite", "the potential has no spin, and was given V in place of Cr", "in the search, magnetic CrO₂ kept its bulk's structure throughout"], "other_endings": [], "bonding": "shortest distance across 1.84 Å (Cr–O, the film's atom first); contacts within 1.17 times their covalent radii and 0.7 Å of both atoms' shortest: Cr–O 2.6 per nm² at 1.84 Å, O–Hf 2.6 per nm² at 2.12 Å, O–Zr 2.6 per nm² at 2.22 Å", "magnetism": ["bulk CrO₂ is ferromagnetic, with 2.3 µB on Cr and 2.0 µB for each formula unit, which came lowest from 7 collinear starts in VASP's r²SCAN before it was relaxed, by 91 meV for each magnetic atom; longer and non-collinear orders weren't tried, and the real crystal's may differ", "in our DFT code's spheres, which differ from VASP's, its magnetic atoms nearest the interface have 1.4 to 1.7 µB on Cr, against 1.5 µB on Cr at the bare face; inside the slab they have 1.8 µB on Cr", "with spins started as in the bulk, the joined cell has 36.0 µB, and its parts 36.0"], "moments_of_the_structures_atoms_bohr_magnetons": [-0.0, -0.0, -0.0, 0.0, -0.0, -0.0, -0.0, 0.0, 0.0, -0.0, 0.0, 0.0, -0.0, -0.0, 0.0, 0.0, 0.0, -0.0, -0.0, 0.0, -0.0, -0.0, 0.0, 0.0, -0.0, -0.0, 0.0, 0.0, 0.0, -0.0, -0.0, 0.0, 0.0, -0.0, -0.0, -0.0, -0.0, -0.0, -0.0, 0.0, 0.0, -0.0, -0.0, 0.0, 0.0, -0.0, -0.0, -0.0, -0.0, -0.0, -0.0, 0.0, 0.0, -0.0, -0.0, 0.0, 0.0, -0.01, -0.05, -0.01, -0.27, 1.91, -0.08, -0.1, 1.84, -0.11, -0.11, 1.84, -0.1, -0.09, 1.83, -0.11, -0.08, 1.82, -0.15, -0.07, 1.45, -0.18, -0.27, 1.91, -0.08, -0.1, 1.84, -0.12, -0.11, 1.84, -0.1, -0.1, 1.83, -0.11, -0.1, 1.94, -0.07, -0.06, 1.66, -0.04, -0.27, 1.91, -0.08, -0.1, 1.84, -0.11, -0.1, 1.84, -0.1, -0.1, 1.87, -0.1, -0.09, 1.75, -0.08, -0.06, 1.6, -0.03], "structure": {"cell_A": [[5.295, 0.0, 0.0], [0.821, 7.237, 0.0], [0.0, 0.0, 44.8]], "symbols": "O O O Zr Hf O O Hf Zr O O O O O O Zr Hf O O Hf Zr O O O O O O Zr Hf O O Hf Zr O O O O O O Zr Hf O O Hf Zr O O O O O O Zr Hf O O Hf Zr O O O O Cr O O Cr O O Cr O O Cr O O Cr O O Cr O O Cr O O Cr O O Cr O O Cr O O Cr O O Cr O O Cr O O Cr O O Cr O O Cr O O Cr O O Cr O", "substrate_atoms": 60, "positions_from_the_learned_potential_A": [[2.57, 4.17, 6.8], [5.08, 4.26, 6.85], [2.28, 7.14, 6.92], [3.9, 2.58, 7.16], [3.81, 5.89, 7.31], [4.04, 0.48, 7.13], [0.28, 2.27, 8.28], [1.25, 4.07, 8.42], [0.43, 0.23, 8.56], [2.9, 2.7, 8.81], [5.28, 5.78, 8.88], [2.65, 5.69, 9.0], [1.61, 0.66, 10.35], [4.25, 0.75, 10.42], [1.25, 3.63, 10.5], [3.89, 6.22, 10.66], [2.96, 2.38, 10.85], [3.89, 4.19, 11.1], [5.63, 5.94, 11.82], [0.4, 0.52, 12.13], [5.63, 3.95, 12.32], [2.97, 6.56, 12.44], [4.4, 2.16, 12.53], [1.75, 2.22, 12.58], [1.61, 4.41, 13.99], [4.26, 4.47, 14.04], [0.39, 0.07, 14.13], [3.03, 2.68, 14.25], [2.96, 6.11, 14.44], [3.02, 0.68, 14.75], [4.8, 2.43, 15.44], [5.68, 4.24, 15.75], [4.79, 0.43, 15.94], [2.14, 3.04, 16.06], [4.38, 5.88, 16.16], [1.74, 5.94, 16.21], [0.78, 0.89, 17.61], [3.43, 0.95, 17.66], [5.67, 3.79, 17.76], [3.02, 6.4, 17.88], [2.13, 2.59, 18.06], [3.01, 4.4, 18.37], [4.79, 6.16, 19.05], [4.86, 0.73, 19.35], [4.76, 4.14, 19.57], [2.14, 6.77, 19.71], [3.56, 2.34, 19.77], [0.91, 2.46, 19.85], [0.7, 4.69, 21.21], [3.4, 4.52, 21.23], [4.84, 0.35, 21.36], [2.14, 2.93, 21.6], [2.09, 6.28, 21.75], [2.13, 0.93, 22.05], [3.98, 2.6, 23.08], [4.92, 4.44, 23.02], [3.9, 0.53, 23.07], [1.44, 3.62, 23.3], [3.64, 6.03, 23.06], [0.85, 6.34, 23.53], [3.48, 2.01, 38.0], [3.47, 0.33, 37.13], [1.98, 1.06, 36.26], [4.62, 1.06, 35.79], [4.63, 2.74, 34.92], [3.14, 6.83, 34.05], [3.48, 2.01, 33.58], [3.47, 0.33, 32.71], [1.98, 1.06, 31.84], [4.62, 1.06, 31.37], [4.63, 2.74, 30.5], [3.14, 6.83, 29.63], [3.48, 2.01, 29.17], [3.47, 0.33, 28.29], [1.98, 1.06, 27.42], [4.62, 1.06, 26.96], [4.63, 2.74, 26.09], [3.14, 6.83, 25.21], [5.79, 6.83, 38.0], [5.78, 5.15, 37.13], [4.29, 5.88, 36.26], [1.64, 5.88, 35.79], [0.83, 0.33, 34.92], [4.63, 4.42, 34.05], [5.79, 6.83, 33.58], [5.78, 5.15, 32.71], [4.29, 5.88, 31.84], [1.64, 5.88, 31.37], [0.83, 0.33, 30.5], [4.63, 4.42, 29.63], [5.79, 6.83, 29.17], [5.78, 5.15, 28.29], [4.29, 5.88, 27.42], [1.64, 5.88, 26.96], [0.83, 0.33, 26.09], [4.63, 4.42, 25.21], [1.99, 4.42, 38.0], [1.98, 2.74, 37.13], [0.49, 3.47, 36.26], [3.13, 3.47, 35.79], [3.14, 5.15, 34.92], [0.83, 2.01, 34.05], [1.99, 4.42, 33.58], [1.98, 2.74, 32.71], [0.49, 3.47, 31.84], [3.13, 3.47, 31.37], [3.14, 5.15, 30.5], [0.83, 2.01, 29.63], [1.99, 4.42, 29.17], [1.98, 2.74, 28.29], [0.49, 3.47, 27.42], [3.13, 3.47, 26.96], [3.14, 5.15, 26.09], [0.83, 2.01, 25.21]], "relaxed_positions_A": [[2.57, 4.17, 6.8], [5.08, 4.26, 6.85], [2.28, 7.14, 6.92], [3.9, 2.58, 7.16], [3.81, 5.89, 7.31], [4.04, 0.48, 7.13], [0.28, 2.27, 8.28], [1.25, 4.07, 8.42], [0.43, 0.23, 8.56], [2.9, 2.7, 8.81], [5.28, 5.78, 8.88], [2.65, 5.69, 9.0], [1.61, 0.66, 10.35], [4.25, 0.75, 10.42], [1.25, 3.63, 10.5], [3.89, 6.22, 10.66], [2.96, 2.38, 10.85], [3.89, 4.19, 11.1], [5.63, 5.94, 11.82], [0.4, 0.52, 12.13], [5.63, 3.95, 12.32], [2.97, 6.56, 12.44], [4.4, 2.16, 12.53], [1.75, 2.22, 12.58], [1.61, 4.41, 13.99], [4.26, 4.47, 14.04], [0.39, 0.07, 14.13], [3.03, 2.68, 14.25], [2.96, 6.11, 14.44], [3.02, 0.68, 14.75], [4.8, 2.43, 15.44], [5.68, 4.24, 15.75], [4.79, 0.43, 15.94], [2.14, 3.04, 16.06], [4.38, 5.88, 16.16], [1.74, 5.94, 16.21], [0.78, 0.89, 17.61], [3.43, 0.95, 17.66], [5.67, 3.79, 17.76], [3.02, 6.4, 17.88], [2.13, 2.59, 18.06], [3.01, 4.4, 18.37], [4.82, 6.15, 19.04], [4.84, 0.74, 19.37], [4.75, 4.14, 19.57], [2.21, 6.83, 19.72], [3.53, 2.32, 19.77], [0.88, 2.46, 19.86], [0.69, 4.72, 21.24], [3.33, 4.61, 21.15], [4.83, 0.22, 21.4], [2.11, 2.94, 21.58], [2.14, 6.28, 21.66], [2.05, 0.95, 22.14], [3.97, 2.62, 22.62], [4.85, 4.37, 23.04], [3.89, 0.6, 23.07], [1.38, 3.56, 23.34], [3.64, 6.05, 23.06], [0.68, 6.26, 23.91], [3.27, 1.51, 37.8], [3.27, -0.17, 36.93], [1.77, 0.56, 36.05], [4.42, 0.56, 35.59], [4.42, 2.24, 34.72], [2.94, 6.34, 33.85], [3.27, 1.51, 33.38], [3.27, -0.17, 32.51], [1.77, 0.56, 31.64], [4.42, 0.56, 31.17], [4.43, 2.25, 30.33], [2.96, 6.35, 29.45], [3.3, 1.53, 28.96], [3.24, -0.14, 28.1], [1.7, 0.56, 27.31], [4.33, 0.49, 26.69], [4.43, 2.31, 26.06], [2.89, 6.5, 25.26], [5.58, 6.34, 37.8], [5.58, 4.66, 36.93], [4.08, 5.39, 36.05], [1.43, 5.39, 35.59], [0.62, -0.17, 34.72], [4.43, 3.93, 33.85], [5.58, 6.34, 33.38], [5.58, 4.66, 32.51], [4.08, 5.39, 31.64], [1.43, 5.39, 31.17], [0.63, -0.17, 30.32], [4.46, 3.93, 29.45], [5.61, 6.34, 28.94], [5.59, 4.66, 28.15], [4.01, 5.36, 27.3], [1.27, 5.25, 26.53], [0.4, -0.31, 25.54], [4.21, 3.94, 25.01], [1.78, 3.93, 37.8], [1.77, 2.24, 36.93], [0.28, 2.97, 36.05], [2.93, 2.97, 35.59], [2.93, 4.66, 34.72], [0.62, 1.51, 33.85], [1.78, 3.93, 33.38], [1.77, 2.24, 32.51], [0.28, 2.97, 31.64], [2.93, 2.97, 31.17], [2.94, 4.66, 30.3], [0.64, 1.52, 29.46], [1.82, 3.93, 28.92], [1.77, 2.17, 28.12], [0.24, 2.93, 27.22], [2.83, 2.88, 26.63], [2.97, 4.8, 26.02], [-0.13, 1.4, 24.7]], "largest_force_eV_per_A": 0.052}, "run_times": ["structure search with the learned potential PET-MAD and D3 (114 atoms): 229 s on 16 vCPUs (AMD EPYC).", "r²SCAN+rVV10 potentials and edges of a bulk crystal in our DFT code (12 atoms): 6 s on 16 vCPUs (AMD EPYC).", "HSE06 band edges of a bulk crystal in our DFT code (12 atoms): 9 s on 16 vCPUs (AMD EPYC).", "r²SCAN+rVV10 relaxation of a slab in our DFT code, 5 runs (54 to 114 atoms): 77 to 3,488 s each on 16 vCPUs (Intel Xeon).", "r²SCAN+rVV10 single point of a slab in our DFT code (114 atoms): 683 s on 60 vCPUs (Intel Xeon).", "r²SCAN+rVV10 single point of a slab in our DFT code, 2 runs (54 to 60 atoms): 113 to 184 s each on 16 vCPUs (Intel Xeon)."]}